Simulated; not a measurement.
{"material": "amorphous Si₁₉Ge₆Te₄₀.₅Se₃₄.₅", "family": "chalcogenide glasses", "design": {"Ge": 6, "As": 0, "Sb": 0, "Si": 19, "Ga": 0, "chalcogens": {"Te": 54, "Se": 46}}, "nominal_atomic_percent": {"Si": 19, "Ge": 6, "Te": 40.5, "Se": 34.5}, "method": "One small cell of this glass, which a learned potential quenched from the melt. r²SCAN-D3 in the DFT code relaxed the atoms without spin, in a cell whose volume the potential had set, and HSE06 was run on the result. A gap lies between a cell's highest filled and lowest empty levels at Γ. The gap without tail states leaves about four orbitals per hundred atoms out of each band. The formation energy is from the elements' crystals, with no correction. The quench is many orders of magnitude faster than any real melt's, and the glass has no hydrogen or pores, so a deposited film may be denser or lighter. This composition may crystallise or unmix when it is really melted. In tests r²SCAN-D3 lowered the potential's resting cells by 20 to 75 meV/atom, so the potential's structures are approximate.", "check_against_measurements": "None of these values has been checked against measurements.", "atoms_in_the_cell": {"Ge": 5, "Se": 27, "Si": 15, "Te": 32}, "shows_crystalline_order": false, "formation_energy_ev_per_atom": -0.136, "r2scan_gap_ev": 0.965, "r2scan_gap_without_tail_states_ev": 1.423, "hse06_gap_ev": 1.399, "hse06_gap_without_tail_states_ev": 1.881, "relaxation": {"converged": true, "steps": 31, "energy_change_ev": -2.027, "largest_force_left_ev_per_angstrom": 0.051}, "structure_from_the_learned_potential": {"cubic_cell_side_angstrom": 14.06, "positions_angstrom": {"Ge": [[8.202, 5.24, 10.587], [4.891, 4.622, 4.534], [9.889, 7.849, 12.243], [7.683, 2.254, 5.564], [2.893, 12.941, 1.401]], "Se": [[10.744, 3.447, 1.894], [8.292, 2.822, 11.157], [12.005, 2.137, 10.481], [5.21, 7.307, 13.22], [12.357, 5.194, 13.342], [2.443, 9.349, 1.49], [13.493, 9.192, 13.183], [2.269, 3.374, 12.63], [4.364, 6.056, 6.385], [11.791, 12.675, 11.913], [1.234, 12.385, 13.836], [4.669, 0.504, 12.174], [2.413, 12.472, 3.693], [3.073, 1.409, 1.475], [5.721, 3.624, 13.89], [2.784, 2.82, 8.368], [0.58, 4.088, 1.956], [0.099, 0.441, 7.011], [6.446, 2.629, 7.606], [10.618, 7.926, 8.438], [7.945, 12.965, 12.321], [2.196, 6.439, 11.031], [13.473, 10.565, 2.683], [3.85, 2.506, 4.78], [4.401, 9.887, 5.878], [13.385, 1.487, 14.028], [3.906, 13.785, 7.135]], "Si": [[10.662, 5.454, 0.794], [4.36, 1.961, 6.936], [1.596, 10.371, 3.345], [2.086, 0.656, 8.162], [4.407, 7.111, 11.078], [6.309, 13.884, 13.638], [13.557, 13.195, 8.793], [4.0, 2.215, 13.513], [6.499, 9.194, 12.827], [11.728, 13.969, 10.039], [9.875, 2.35, 9.626], [5.393, 7.87, 5.45], [0.554, 10.38, 0.695], [12.747, 3.522, 0.806], [1.291, 2.536, 0.444]], "Te": [[7.684, 7.961, 6.526], [7.207, 1.785, 0.908], [1.929, 9.069, 5.488], [13.148, 7.398, 5.581], [9.542, 14.017, 8.817], [10.541, 10.369, 4.509], [9.896, 4.238, 7.921], [8.018, 8.987, 10.824], [8.549, 5.933, 13.567], [1.451, 13.61, 10.333], [3.724, 5.832, 2.583], [4.761, 10.892, 12.121], [5.401, 12.137, 1.191], [0.005, 5.71, 7.521], [13.367, 10.771, 8.128], [11.684, 6.931, 10.565], [5.57, 5.229, 9.912], [7.414, 4.325, 3.99], [10.829, 6.028, 4.826], [5.639, 7.765, 2.896], [7.917, 9.867, 0.743], [7.911, 10.455, 5.385], [10.806, 7.418, 2.389], [4.379, 9.352, 9.839], [10.074, 13.916, 13.4], [10.695, 10.496, 8.775], [10.902, 9.599, 13.938], [10.28, 2.322, 5.926], [1.694, 7.534, 8.743], [10.998, 13.083, 4.799], [6.929, 13.969, 4.722], [9.048, 13.913, 2.973]]}}, "structure_relaxed_by_dft": {"cubic_cell_side_angstrom": 14.06, "positions_angstrom": {"Ge": [[8.062, 5.119, 10.585], [4.834, 4.797, 4.578], [9.819, 7.794, 12.147], [7.75, 2.252, 5.321], [2.929, 12.88, 1.201]], "Se": [[10.833, 3.57, 1.952], [8.163, 2.717, 11.068], [12.048, 2.355, 10.69], [5.0, 7.42, 13.172], [12.588, 5.395, 13.555], [2.216, 9.521, 1.323], [13.391, 9.526, 12.756], [2.398, 3.43, 12.757], [4.494, 6.151, 6.548], [11.747, 12.854, 12.149], [1.206, 12.56, 13.638], [4.699, 0.493, 12.195], [2.259, 12.623, 3.485], [3.192, 1.4, 1.457], [5.952, 3.504, 14.011], [3.156, 2.618, 8.604], [0.678, 4.008, 2.169], [0.163, 0.602, 7.217], [6.633, 2.454, 7.449], [10.725, 8.053, 8.529], [7.955, 13.034, 12.195], [1.913, 6.684, 11.104], [13.192, 10.88, 2.278], [3.808, 2.664, 4.836], [3.668, 9.904, 5.965], [13.464, 1.586, 0.019], [3.929, 13.781, 6.816]], "Si": [[10.724, 5.583, 0.835], [4.507, 1.936, 6.88], [1.253, 10.608, 3.109], [2.263, 0.558, 8.154], [4.223, 7.038, 11.023], [6.347, 13.771, 13.613], [13.667, 13.314, 9.0], [4.169, 2.243, 13.521], [6.408, 9.168, 12.609], [11.884, 0.127, 10.267], [9.939, 2.386, 9.728], [5.087, 8.136, 5.595], [0.37, 10.552, 0.376], [12.846, 3.609, 0.907], [1.377, 2.563, 0.564]], "Te": [[6.904, 9.397, 6.837], [6.911, 1.512, 1.3], [1.253, 9.31, 5.248], [13.391, 5.962, 5.175], [9.788, 0.016, 8.89], [10.812, 9.771, 5.29], [9.981, 4.172, 7.878], [7.893, 8.644, 10.602], [8.603, 5.907, 13.522], [1.82, 13.288, 10.21], [3.68, 6.146, 2.711], [4.762, 10.872, 11.74], [5.391, 11.841, 0.94], [0.354, 5.02, 7.471], [13.099, 10.99, 8.182], [11.603, 6.724, 10.567], [5.383, 4.928, 10.321], [7.352, 4.459, 3.968], [10.568, 6.28, 4.912], [5.842, 7.844, 3.178], [7.8, 9.747, 0.56], [8.216, 10.006, 4.454], [10.904, 7.554, 2.461], [4.409, 9.156, 9.557], [9.965, 0.116, 13.367], [10.63, 10.429, 9.411], [10.755, 9.667, 13.718], [10.318, 2.396, 5.782], [1.416, 7.373, 8.707], [11.316, 12.578, 5.562], [7.375, 13.886, 4.363], [9.948, 13.57, 3.42]]}}, "run_times": ["a learned potential's quench at 0.5 K/ps in LAMMPS, 4 melts to a run, 4 runs (400 atoms): 6,054 to 11,433 s each on 4 vCPUs (AMD EPYC).", "a learned potential's quench of 6 small cells in LAMMPS (79 atoms): 412 s on 4 vCPUs (AMD EPYC).", "r²SCAN-D3 relaxation, 6 runs (79 to 81 atoms): 127 to 651 s each on 16 vCPUs (AMD EPYC, Intel Xeon).", "r²SCAN-D3 single point, 6 runs (79 to 81 atoms): 8 to 21 s each on 16 vCPUs (AMD EPYC).", "HSE06 single point, 6 runs (79 to 81 atoms): 40 to 56 s each on 16 vCPUs (AMD EPYC)."]}